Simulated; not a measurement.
{"series": "Wet etching of Si(OH)₃–OSi(OH)₃ by HF", "what_changes": "the number of explicit waters", "about": "These values are gathered from the members' own records, and the series may have further members that aren't given here. A pair of members is compared in the methods that have both. The methods disagree on it if two put it in opposite orders, each by more than any stated margin, and it's otherwise too close to tell if one is within that margin. Signs are counted likewise. A percentage is null where the mean size is within the margin. Agreement between methods doesn't show that they're right.", "quantities": [{"quantity": "the free-energy barrier at 25 °C, in kJ/mol, as the largest rise from the separate reactants, their complex or an intermediate", "methods_and_checks": ["Each cluster is a free molecule, whose name gives the bond that breaks after a dash, or as atoms 1 and 2 of its SMILES, and one step's rate isn't a film's etch rate. The functionals' values are def2-TZVPD single points by PySCF 2.15.1, in SMD water unless another continuum is named, on B3LYP-D4's structures, which a learned potential proposed, and with B3LYP-D4's vibrations. Any CCSD(T) is Psi4 1.11's DLPNO, with MP2's correction to the basis limit and ωB97M-V's solvation. The separate reactants are the cluster alone, and the etchant with its waters, each at 1 mol/L but for water, which is pure. Every method's barrier is along the path whose top is the lowest found by ωB97M-V, though it may start from a minimum beside that path, and every method's highest free energy is on that same path, which needn't be the lowest by the other methods. These calculations missed their check against measurements. ωB97M-V's barriers are 13 kJ/mol (17%) off on average for molecules in water, and order 49 of 53 clearly different pairs rightly, but its differences are about as far off as the measured ones are large. Against films' etch rates it's 27 kJ/mol (30%) off for Si, Ge and their compounds, and 44 (54%) too low for metals' oxides. It orders only 24 of 35 clear pairs of films rightly, and wrongly makes nitride faster than silica in dilute HF, and Ge slower than Si in H₂O₂."], "members": [{"member": "no further water molecules", "note": "Associative.", "ωB97M-V": 93.6, "PBE0-D3(BJ)": 93.9, "r²SCAN-D4": 87.7, "LC-ωPBE-D3(BJ)": 99.5, "CCSD(T)": 102.6, "ωB97M-V in C-PCM": 100.0}, {"member": "1 further water molecule", "note": "Associative.", "ωB97M-V": 65.9, "PBE0-D3(BJ)": 67.9, "r²SCAN-D4": 57.6, "LC-ωPBE-D3(BJ)": 70.1, "CCSD(T)": 77.7, "ωB97M-V in C-PCM": 72.6}, {"member": "2 further water molecules", "note": "Associative.", "ωB97M-V": 57.1, "PBE0-D3(BJ)": 57.2, "r²SCAN-D4": 48.1, "LC-ωPBE-D3(BJ)": 60.8, "CCSD(T)": 69.3, "ωB97M-V in C-PCM": 65.2}, {"member": "3 further water molecules", "note": "Associative.", "ωB97M-V": 58.3, "PBE0-D3(BJ)": 54.5, "r²SCAN-D4": 47.8, "LC-ωPBE-D3(BJ)": 59.5, "CCSD(T)": 71.1, "ωB97M-V in C-PCM": 62.7}, {"member": "4 further water molecules", "note": "Associative.", "ωB97M-V": 56.8, "PBE0-D3(BJ)": 54.3, "r²SCAN-D4": 46.6, "LC-ωPBE-D3(BJ)": 60.0, "ωB97M-V in C-PCM": 63.2}, {"member": "6 further water molecules", "note": "Associative.", "ωB97M-V": 44.5, "PBE0-D3(BJ)": 42.7, "r²SCAN-D4": 37.4, "LC-ωPBE-D3(BJ)": 50.9, "ωB97M-V in C-PCM": 55.5}], "agreement": {"margin": 4.0, "all methods": {"on_each_member's_sign": {"agree": 6, "disagree": 0}, "on_each_pair's_order": {"agree": 12, "disagree": 0, "too_close_to_tell": 3}}, "PBE0-D3(BJ) against ωB97M-V": {"on_each_member's_sign": {"agree": 6, "disagree": 0}, "on_each_pair's_order": {"agree": 12, "disagree": 0, "too_close_to_tell": 3}, "mean_difference": -0.95, "mean_absolute_difference_as_percent_of_the_mean_size": 2.8, "mean_absolute_difference_in_changes_between_members_as_percent_of_their_mean_size": 14.3}, "r²SCAN-D4 against ωB97M-V": {"on_each_member's_sign": {"agree": 6, "disagree": 0}, "on_each_pair's_order": {"agree": 12, "disagree": 0, "too_close_to_tell": 3}, "mean_difference": -8.5, "mean_absolute_difference_as_percent_of_the_mean_size": 13.6, "mean_absolute_difference_in_changes_between_members_as_percent_of_their_mean_size": 12.0}, "LC-ωPBE-D3(BJ) against ωB97M-V": {"on_each_member's_sign": {"agree": 6, "disagree": 0}, "on_each_pair's_order": {"agree": 12, "disagree": 0, "too_close_to_tell": 3}, "mean_difference": 4.1, "mean_absolute_difference_as_percent_of_the_mean_size": 6.5, "mean_absolute_difference_in_changes_between_members_as_percent_of_their_mean_size": 12.6}, "ωB97M-V in C-PCM against ωB97M-V": {"on_each_member's_sign": {"agree": 6, "disagree": 0}, "on_each_pair's_order": {"agree": 12, "disagree": 0, "too_close_to_tell": 3}, "mean_difference": 7.17, "mean_absolute_difference_as_percent_of_the_mean_size": 11.4, "mean_absolute_difference_in_changes_between_members_as_percent_of_their_mean_size": 14.0}, "CCSD(T) against ωB97M-V": {"on_each_member's_sign": {"agree": 4, "disagree": 0}, "on_each_pair's_order": {"agree": 5, "disagree": 0, "too_close_to_tell": 1}, "mean_difference": 11.4, "mean_absolute_difference_as_percent_of_the_mean_size": 16.7, "mean_absolute_difference_in_changes_between_members_as_percent_of_their_mean_size": 10.1}}}, {"quantity": "the path's highest free energy above the separate reactants at 25 °C, in kJ/mol", "methods_and_checks": ["Each cluster is a free molecule, whose name gives the bond that breaks after a dash, or as atoms 1 and 2 of its SMILES, and one step's rate isn't a film's etch rate. The functionals' values are def2-TZVPD single points by PySCF 2.15.1, in SMD water unless another continuum is named, on B3LYP-D4's structures, which a learned potential proposed, and with B3LYP-D4's vibrations. Any CCSD(T) is Psi4 1.11's DLPNO, with MP2's correction to the basis limit and ωB97M-V's solvation. The separate reactants are the cluster alone, and the etchant with its waters, each at 1 mol/L but for water, which is pure. Every method's barrier is along the path whose top is the lowest found by ωB97M-V, though it may start from a minimum beside that path, and every method's highest free energy is on that same path, which needn't be the lowest by the other methods. These calculations missed their check against measurements. ωB97M-V's barriers are 13 kJ/mol (17%) off on average for molecules in water, and order 49 of 53 clearly different pairs rightly, but its differences are about as far off as the measured ones are large. Against films' etch rates it's 27 kJ/mol (30%) off for Si, Ge and their compounds, and 44 (54%) too low for metals' oxides. It orders only 24 of 35 clear pairs of films rightly, and wrongly makes nitride faster than silica in dilute HF, and Ge slower than Si in H₂O₂."], "members": [{"member": "no further water molecules", "ωB97M-V": 93.6, "PBE0-D3(BJ)": 93.4, "r²SCAN-D4": 85.1, "LC-ωPBE-D3(BJ)": 99.5, "CCSD(T)": 102.6, "ωB97M-V in C-PCM": 100.0}, {"member": "1 further water molecule", "ωB97M-V": 65.9, "PBE0-D3(BJ)": 67.9, "r²SCAN-D4": 57.6, "LC-ωPBE-D3(BJ)": 70.1, "CCSD(T)": 77.7, "ωB97M-V in C-PCM": 72.6}, {"member": "2 further water molecules", "ωB97M-V": 57.1, "PBE0-D3(BJ)": 57.2, "r²SCAN-D4": 47.2, "LC-ωPBE-D3(BJ)": 60.8, "CCSD(T)": 69.3, "ωB97M-V in C-PCM": 65.2}, {"member": "3 further water molecules", "ωB97M-V": 58.3, "PBE0-D3(BJ)": 54.5, "r²SCAN-D4": 47.8, "LC-ωPBE-D3(BJ)": 59.5, "CCSD(T)": 71.1, "ωB97M-V in C-PCM": 62.7}, {"member": "4 further water molecules", "ωB97M-V": 56.8, "PBE0-D3(BJ)": 54.3, "r²SCAN-D4": 46.6, "LC-ωPBE-D3(BJ)": 60.0, "ωB97M-V in C-PCM": 63.2}, {"member": "6 further water molecules", "ωB97M-V": 44.5, "PBE0-D3(BJ)": 42.7, "r²SCAN-D4": 32.1, "LC-ωPBE-D3(BJ)": 50.9, "ωB97M-V in C-PCM": 55.5}], "agreement": {"margin": 4.0, "all methods": {"on_each_member's_sign": {"agree": 6, "disagree": 0}, "on_each_pair's_order": {"agree": 12, "disagree": 0, "too_close_to_tell": 3}}, "PBE0-D3(BJ) against ωB97M-V": {"on_each_member's_sign": {"agree": 6, "disagree": 0}, "on_each_pair's_order": {"agree": 12, "disagree": 0, "too_close_to_tell": 3}, "mean_difference": -1.03, "mean_absolute_difference_as_percent_of_the_mean_size": 2.8, "mean_absolute_difference_in_changes_between_members_as_percent_of_their_mean_size": 14.0}, "r²SCAN-D4 against ωB97M-V": {"on_each_member's_sign": {"agree": 6, "disagree": 0}, "on_each_pair's_order": {"agree": 12, "disagree": 0, "too_close_to_tell": 3}, "mean_difference": -9.97, "mean_absolute_difference_as_percent_of_the_mean_size": 15.9, "mean_absolute_difference_in_changes_between_members_as_percent_of_their_mean_size": 9.8}, "LC-ωPBE-D3(BJ) against ωB97M-V": {"on_each_member's_sign": {"agree": 6, "disagree": 0}, "on_each_pair's_order": {"agree": 12, "disagree": 0, "too_close_to_tell": 3}, "mean_difference": 4.1, "mean_absolute_difference_as_percent_of_the_mean_size": 6.5, "mean_absolute_difference_in_changes_between_members_as_percent_of_their_mean_size": 12.6}, "ωB97M-V in C-PCM against ωB97M-V": {"on_each_member's_sign": {"agree": 6, "disagree": 0}, "on_each_pair's_order": {"agree": 12, "disagree": 0, "too_close_to_tell": 3}, "mean_difference": 7.17, "mean_absolute_difference_as_percent_of_the_mean_size": 11.4, "mean_absolute_difference_in_changes_between_members_as_percent_of_their_mean_size": 14.0}, "CCSD(T) against ωB97M-V": {"on_each_member's_sign": {"agree": 4, "disagree": 0}, "on_each_pair's_order": {"agree": 5, "disagree": 0, "too_close_to_tell": 1}, "mean_difference": 11.4, "mean_absolute_difference_as_percent_of_the_mean_size": 16.7, "mean_absolute_difference_in_changes_between_members_as_percent_of_their_mean_size": 10.1}}}]}